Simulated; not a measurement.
{"formula": "KHfS2F", "space_group": "P2_1/m", "property": "Bader charges", "method": {"name": "r²SCAN, with Bader's analysis of the density", "program": "our DFT code", "known_error": "In our tests on over 100 crystals, our DFT code's and VASP's mean charges of an element differed by 0.01 e in the median, and by about 0.3 e at most, in perchlorates, where our DFT code's match a calculation with all the electrons."}, "notes": ["A Bader charge is not an oxidation state: in a salt it's usually smaller, and in an alloy it also counts how the atoms share the space.", "Our own script averages the atoms' charges, and gives any maximum of the density on a bond between two like atoms of a non-metal or metalloid to those atoms.", "The values leave out spin–orbit coupling.", "The remaining notes are on the crystal's structure and ground state.", "The gap in r²SCAN is typically 20 to 30% too narrow, by our tests."], "values": {"mean_charges_e": {"K": 0.87, "Hf": 2.4, "S": -1.24, "F": -0.78}, "mean_basin_volumes_Å3": {"K": 20.6, "Hf": 11.8, "S": 32.2, "F": 16.8}}, "structure": {"cell": {"a": 7.565, "b": 3.702, "c": 8.61, "beta": 107.87}, "sites": [["K", "2e", 0.203, 0.25, 0.3039], ["Hf", "2e", 0.3259, 0.25, 0.8231], ["S", "2e", 0.657, 0.25, 0.3662], ["S", "2e", 0.6822, 0.25, 0.9657], ["F", "2e", 0.0506, 0.25, 0.7591]], "relaxed_in": "r²SCAN", "starting_structure": "a guess, made by putting other elements into another crystal's structure, and relaxing or resizing it with learned potentials"}, "ground_state": {"method": "r²SCAN", "program": "our DFT code", "energy_above_hull_meV_per_atom": 0, "magnetic_order": "none"}, "run_times": {"this_property": ["Our DFT code, r²SCAN single point with Bader charges (10 atoms, 168 k-points): 33 s on 4 vCPUs (Intel Xeon)."]}}